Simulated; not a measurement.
{"formula": "Fr2Cu2TiTe4", "space_group": "C222", "property": "orbital make-up of the electronic states", "method": {"name": "r²SCAN+rVV10, with Löwdin's projections of the states", "program": "our DFT code", "known_error": "In our tests on 61 crystals, our DFT code and VASP agreed within 0.05 eV on a centre and 1 point on a share nine times in ten, but another choice of orbitals often changes a share by 10 to 60% of itself, and typically moves a centre by 0.1 eV, or by 0.3 for an early metal's d and 0.7 for a metal's p."}, "notes": ["Our DFT code projects the states on free atoms' orbitals, made orthogonal by Löwdin's method, and our own script averages over energy, so counts and shares are approximate.", "A shell's centre is the mean energy of the middle 80% of its filled states, over all its element's atoms, and its marks are the means around their 10% and 90% points. Its count includes its share of the bonds, so a formally empty shell has one too.", "Energies are from the valence-band top, and states are counted down to −12 eV, or −17 for Ti 3d, Te 5s and Te 5p. A shell may have gaps between its marks, so its centre is a mean and needn't be a level. Weight in a distant band can pull a mark far out, and the centre too.", "The shares of the highest filled and the lowest empty state are means over any states that are degenerate with them. Those within 0.3 eV can differ, since a flatter band nearby can outweigh that state.", "The rest of the states lies in shells that aren't named, such as most elements' outer s, or in no orbital, as between the atoms. Most metals' empty p shells aren't projected on, so their neighbours' counts and shares take in part of that weight.", "These states are calculated without spin–orbit coupling, which would split Te 5p.", "The remaining notes are on the crystal's structure and ground state.", "Nearly all the compounds of Fr from which the hull is built are copies of like elements' compounds, so a missing competing phase is likelier than usual.", "r²SCAN+rVV10 puts Cu's and Ag's filled d levels too high, so such a compound's gap is typically 0.6 to 1.1 eV too narrow, and can close."], "structure": {"cell": {"a": 6.165, "b": 15.54, "c": 6.165}, "sites": [["Fr", "4k", 0.25, 0.25, 0.2534], ["Cu", "2a", 0, 0, 0], ["Cu", "2c", 0.5, 0, 0.5], ["Ti", "2b", 0, 0.5, 0], ["Te", "8l", 0.2498, 0.4065, 0.7508]], "relaxed_in": "r²SCAN+rVV10", "starting_structure": "a guess, made by putting other elements into another crystal's structure, with its cell estimated from like compounds, by learned potentials and a fit to DFT's volumes"}, "values": {"filled_shells": {"Cu 3d": {"electrons_per_atom": 9.8, "centre_eV": -2.07, "lower_mark_eV": -3.0, "upper_mark_eV": -0.8}, "Ti 3d": {"electrons_per_atom": 2.9, "centre_eV": -1.73, "lower_mark_eV": -4.9, "upper_mark_eV": -0.5}, "Te 5s": {"electrons_per_atom": 1.8, "centre_eV": -10.86, "lower_mark_eV": -11.3, "upper_mark_eV": -8.5}, "Te 5p": {"electrons_per_atom": 4.8, "centre_eV": -2.29, "lower_mark_eV": -4.0, "upper_mark_eV": -0.5}}, "shares_within_0.3_eV_of_the_valence_band_top_percent": {"Te 5p": 65, "Cu 3d": 26, "Ti 3d": 4, "the rest": 5}, "shares_within_0.3_eV_of_the_conduction_band_bottom_percent": {"Ti 3d": 64, "Te 5p": 11, "Cu 3d": 2, "Te 5s": 2, "the rest": 21}, "shares_of_the_highest_filled_state_percent": {"Te 5p": 79, "Cu 3d": 18, "the rest": 2}, "shares_of_the_lowest_empty_state_percent": {"Ti 3d": 56, "Te 5p": 9, "Te 5s": 2, "the rest": 34}}, "ground_state": {"method": "r²SCAN+rVV10", "program": "our DFT code", "energy_above_hull_meV_per_atom": 0, "magnetic_order": "none"}, "run_times": {"this_property": ["Our DFT code, r²SCAN+rVV10 single point with density of states (9 atoms, 100 k-points, 900-point k-mesh for the density of states): 82 s on 16 vCPUs (Intel Xeon)."]}}